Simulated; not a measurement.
{"material": "F-43m AlSb(110) on I4/m Ba₂CaWO₆(112)", "family": "junctions of semiconductors and insulators", "design": {"substrate": "Ba2CaWO6", "film": "AlSb", "fit": 1}, "method": "One abrupt interface between two stoichiometric slabs in vacuum, at 0 K, with the film strained to the substrate. Indices are on the axes of each space group's standard setting. Each crystal was relaxed beforehand in r²SCAN+rVV10 in VASP. The learned potential PET-MAD ranked its faces and endings, and with D3 chose the arrangement, and but for magnetic metals and some other magnets set the film's thinning and inner displacements and each slab's far face, which DFT holds as they are. r²SCAN+rVV10 in our DFT code (PAW, 480 eV, dipole correction) relaxed up to 6 Å on each side of the interface, and the same atoms of each slab alone, for up to three pairs of endings. The values are those of the pair with the highest work of separation less the cost of its two cuts, which is the potential's less what the bare slabs gain in DFT. Band edges are those of the unstrained bulk crystals in HSE06, plus any spin–orbit shift from r²SCAN in VASP, lined up by the atoms' potentials in each slab's middle, and followed to the interface along any field there.", "check_against_measurements": {"summary": "The valence offsets were compared with published measurements on 103 pairs, whatever face was measured, and the conduction offsets on 40, many of them derived from measured gaps. They were 0.91 and 0.93 eV off (root mean square). Half of the valence offsets were within 0.38 eV, but 19 missed by over 1 eV, and the worst by 3.9 eV. Sorted afterwards, those with a face that is said to be made neutral by a partly filled plane, or with a warning of a field, did no better than predicting no change, and those with a gap of over 6 eV were about 1.2 eV off. The work and the dipole are unchecked. About a fifth of the library was added after this comparison: most of its magnets, ordered alloys and semimetals, every crystal of over 24 atoms, and those with Pr, Nd or a noble gas.", "properties": {"valence offset": {"bar": "missed, with a mean error in a change of 0.92 eV, against a bar of 0.35 and 1.76 for predicting no change", "least_change_taken_as_resolved": "0.95 eV"}, "conduction offset": {"bar": "missed, with a mean error in a change of 0.70 eV, against a bar of 0.35 and 1.42 for predicting no change", "least_change_taken_as_resolved": "0.95 eV"}}}, "known_limit": "Our DFT code often warns that a k-mesh, which is shifted off Γ, lacks the crystal's symmetry. For 107 bulk crystals with that warning, the HSE06 gaps were within 0.1 eV of VASP's. Its effect on the slabs is untested.", "warnings": ["Nothing tests how far the two crystals would react in time, or whether this interface could be grown. Other faces, endings or oxygen contents can give very different values."], "caution": "Some of these results are doubtful; see the notes after them.", "substrate": {"formula": "Ba2CaWO6", "space_group": "I4/m", "lattice_lengths_A": [5.925, 5.925, 8.382], "face": "(112)", "cells_in_the_ending": 1, "outer_planes_before_relaxing": "O₂, Ba₂CaWO₂ at 1.6 Å, O₄ at 3.1 Å (the cut goes through a plane of O₄, and leaves it partly filled, with O₂)", "on_the_relaxed_bare_face": "each element's outermost atom lies at a depth of 0.0 Å for O, 0.9 Å for Ca, 1.0 Å for Ba and 1.3 Å for W", "hse06_gap_eV": 4.25, "r2scan_rvv10_gap_without_spin_orbit_coupling_eV": 3.27, "spin_orbit_coupling_included": true, "bare_ionisation_energy_eV": 7.07, "bare_electron_affinity_eV": 2.83}, "film": {"formula": "AlSb", "space_group": "F-43m", "lattice_lengths_A": [6.165, 6.165, 6.165], "face": "(110)", "cells_in_the_ending": 1, "outer_planes_before_relaxing": "AlSb, AlSb at 2.2 Å", "on_the_relaxed_bare_face": "each element's outermost atom lies at a depth of 0.0 Å for Sb and 0.9 Å for Al", "note": "The lattice lengths are the unstrained crystal's, and the bare levels the strained film's.", "hse06_gap_eV": 1.55, "r2scan_rvv10_gap_without_spin_orbit_coupling_eV": 1.45, "spin_orbit_coupling_included": true, "bare_ionisation_energy_eV": 4.9, "bare_electron_affinity_eV": 3.34}, "fit": "2 cells of AlSb(110) on 1 of Ba₂CaWO₆(112), with [001] along [11-1], in 49.7 Å² and 114 atoms; the film is strained by −3.9% and −3.9% in the plane and +2.8% along its normal", "values": {"valence_offset_eV": 3.42, "conduction_offset_eV": 0.73, "work_of_separation_J_per_m2": 1.17, "shortest_distance_across_A": 1.75, "interface_dipole_eV": 1.24, "alignment": "staggered (type II), with the lower conduction edge in Ba₂CaWO₆ and the higher valence edge in AlSb"}, "standard_errors": {}, "definitions": {"valence_offset_eV": "The film's valence edge less the substrate's.", "conduction_offset_eV": "The film's conduction edge less the substrate's.", "work_of_separation_J_per_m2": "The energy to part the interface into two relaxed slabs, with the film still strained.", "shortest_distance_across_A": "The shortest distance between an atom of the substrate and one of the film.", "interface_dipole_eV": "How far joining raises the film's levels against the substrate's, from where a common vacuum level puts them."}, "search": ["the learned potential PET-MAD, with D3's dispersion, relaxed 32 placings of 2 pairs of endings, and has a work of separation of 1.22 J/m² for this one", "Ba₂CaWO₆ ends, before relaxing and in one cell of its face, in O₂, Ba₂CaWO₂ at 1.6 Å, O₄ at 3.1 Å (the cut goes through a plane of O₄, and leaves it partly filled, with O₂)", "AlSb ends, before relaxing and in one cell of its face, in AlSb, AlSb at 2.2 Å"], "other_endings": ["in the same DFT with Ba₂CaWO₆ ending in O₂, Ba₂CaWO₂ at 1.4 Å, O₄ at 2.8 Å (the cut goes through a plane of O₄, and leaves it partly filled, with O₂), which ranks 0.09 J/m² behind: valence offset +3.12 eV, conduction offset +0.43 eV, dipole +1.50 eV and work of separation 1.04 J/m², with a bare ionisation energy of 6.52 eV for Ba₂CaWO₆ and Al–O nearest across (its joined cell's furthest atom, of Al, moved 0.86 Å)"], "bonding": "shortest distance across 1.75 Å (Al–O, the film's atom first); contacts within 1.17 times their covalent radii and 0.7 Å of both atoms' shortest: Al–O 2.0 per nm² at 1.75 Å, Sb–Ca 4.0 per nm² at 3.52–3.53 Å, Sb–Ba 4.0 per nm² at 3.78–3.79 Å", "structure": {"cell_A": [[5.926, 0.0, 0.0], [0.0, 8.379, 0.0], [0.0, 0.0, 60.48]], "symbols": "O O O Ba Ba Ca W O O O O O O Ba Ba Ca W O O O O O O Ba Ba Ca W O O O O O O Ba Ba Ca W O O O O O O Ba Ba Ca W O O O O O O Ba Ba Ca W O O O O O O Ba Ba Ca W O O O Al Sb Al Sb Al Sb Al Sb Al Sb Al Sb Al Sb Al Sb Al Sb Al Sb Al Sb Al Sb Al Sb Al Sb Al Sb Al Sb Al Sb Al Sb Al Sb Al Sb Al Sb Al Sb", "substrate_atoms": 70, "positions_from_the_learned_potential_A": [[2.26, 8.37, 7.88], [4.61, 4.2, 7.93], [0.14, 2.3, 9.06], [3.06, 6.35, 8.91], [3.06, 2.01, 8.91], [0.29, 8.37, 8.81], [5.86, 4.18, 9.23], [0.15, 6.07, 9.08], [4.9, 4.18, 10.75], [1.76, 4.17, 9.84], [4.31, 8.37, 10.53], [1.52, 0.03, 10.7], [2.95, 6.45, 11.92], [5.92, 1.96, 12.04], [0.0, 6.4, 12.04], [2.94, 4.19, 11.93], [2.96, 8.37, 11.91], [3.02, 1.92, 11.97], [1.61, 8.38, 13.32], [4.33, 8.32, 13.32], [1.36, 4.19, 13.56], [4.57, 4.24, 13.56], [5.89, 2.27, 14.88], [2.97, 6.28, 14.92], [2.97, 2.09, 14.92], [0.0, -0.0, 14.92], [0.0, 4.19, 14.92], [0.04, 6.11, 14.96], [4.57, 4.19, 16.28], [1.36, 4.14, 16.28], [4.32, -0.0, 16.53], [1.61, 0.05, 16.53], [2.93, 6.46, 17.85], [0.0, 2.09, 17.88], [0.0, 6.28, 17.88], [2.97, 4.19, 17.88], [2.97, -0.0, 17.88], [3.0, 1.92, 17.92], [1.61, -0.0, 19.24], [4.32, 8.32, 19.24], [1.36, 4.19, 19.49], [4.57, 4.24, 19.49], [5.89, 2.27, 20.81], [2.96, 6.28, 20.85], [2.96, 2.09, 20.85], [0.0, -0.0, 20.85], [0.0, 4.19, 20.85], [0.04, 6.11, 20.88], [4.57, 4.19, 22.21], [1.36, 4.14, 22.21], [4.32, -0.0, 22.45], [1.61, 0.05, 22.45], [2.91, 6.47, 23.82], [5.92, 1.97, 23.66], [0.0, 6.43, 23.67], [2.99, 4.2, 23.82], [2.97, 0.01, 23.86], [2.97, 1.92, 23.86], [1.65, 0.01, 25.28], [4.37, 8.36, 25.14], [0.91, 4.19, 24.82], [4.11, 4.21, 25.93], [5.77, 2.32, 26.52], [2.95, 6.35, 26.89], [2.96, 2.05, 26.88], [5.82, 0.01, 26.88], [0.08, 4.2, 26.4], [5.8, 6.08, 26.52], [1.48, 4.19, 27.52], [3.92, 0.01, 28.24], [5.2, 4.2, 51.74], [0.55, 6.29, 52.6], [1.68, 6.3, 50.18], [3.26, 4.2, 49.99], [4.7, 4.19, 47.78], [0.33, 6.29, 47.85], [1.72, 6.28, 45.58], [3.26, 4.19, 45.58], [4.68, 4.19, 43.34], [0.3, 6.28, 43.34], [1.72, 6.28, 41.1], [3.26, 4.19, 41.1], [4.68, 4.19, 38.86], [0.3, 6.28, 38.86], [1.72, 6.28, 36.62], [3.26, 4.19, 36.62], [4.66, 4.19, 34.38], [0.31, 6.27, 34.39], [1.68, 6.33, 32.1], [3.24, 4.2, 32.15], [5.25, 4.2, 30.45], [0.48, 6.41, 29.77], [5.2, 0.01, 51.74], [0.55, 2.1, 52.6], [1.68, 2.11, 50.18], [3.26, 0.01, 49.99], [4.7, 0.0, 47.78], [0.33, 2.1, 47.85], [1.72, 2.09, 45.58], [3.26, 8.38, 45.58], [4.68, 8.38, 43.34], [0.3, 2.09, 43.34], [1.72, 2.09, 41.1], [3.26, 8.38, 41.1], [4.68, 8.38, 38.86], [0.3, 2.09, 38.86], [1.72, 2.09, 36.62], [3.26, 8.38, 36.62], [4.69, 0.0, 34.37], [0.31, 2.11, 34.39], [1.68, 2.06, 32.1], [3.27, 0.01, 32.15], [4.61, 0.01, 29.85], [0.48, 1.99, 29.77]], "relaxed_positions_A": [[2.26, 8.37, 7.88], [4.61, 4.2, 7.93], [0.14, 2.3, 9.06], [3.06, 6.35, 8.91], [3.06, 2.01, 8.91], [0.29, 8.37, 8.81], [5.86, 4.18, 9.23], [0.15, 6.07, 9.08], [4.9, 4.18, 10.75], [1.76, 4.17, 9.84], [4.31, 8.37, 10.53], [1.52, 0.03, 10.7], [2.95, 6.45, 11.92], [5.92, 1.96, 12.04], [0.0, 6.4, 12.04], [2.94, 4.19, 11.93], [2.96, 8.37, 11.91], [3.02, 1.92, 11.97], [1.61, 8.38, 13.32], [4.33, 8.32, 13.32], [1.36, 4.19, 13.56], [4.57, 4.24, 13.56], [5.89, 2.27, 14.88], [2.97, 6.28, 14.92], [2.97, 2.09, 14.92], [0.0, 0.0, 14.92], [0.0, 4.19, 14.92], [0.04, 6.11, 14.96], [4.57, 4.19, 16.28], [1.36, 4.14, 16.28], [4.32, 0.0, 16.53], [1.61, 0.05, 16.53], [2.93, 6.46, 17.85], [0.0, 2.09, 17.88], [0.0, 6.28, 17.88], [2.97, 4.19, 17.88], [2.97, 0.0, 17.88], [3.0, 1.92, 17.92], [1.61, 0.0, 19.24], [4.32, 8.32, 19.24], [1.36, 4.19, 19.49], [4.57, 4.24, 19.49], [5.89, 2.27, 20.81], [2.96, 6.28, 20.85], [2.96, 2.09, 20.85], [0.0, 0.0, 20.85], [0.0, 4.19, 20.85], [0.04, 6.11, 20.88], [4.57, 4.19, 22.21], [1.36, 4.14, 22.21], [4.32, 0.0, 22.45], [1.61, 0.05, 22.45], [2.92, 6.47, 23.8], [5.94, 1.96, 23.68], [0.02, 6.44, 23.69], [2.99, 4.2, 23.85], [2.97, 0.01, 23.87], [2.97, 1.92, 23.85], [1.64, 0.0, 25.26], [4.37, 8.36, 25.13], [0.91, 4.2, 24.81], [4.08, 4.2, 25.98], [5.78, 2.31, 26.45], [2.93, 6.35, 26.94], [2.94, 2.05, 26.92], [5.81, 0.01, 26.89], [0.06, 4.2, 26.39], [5.8, 6.08, 26.47], [1.44, 4.19, 27.54], [3.91, 0.01, 28.23], [5.13, 4.21, 51.75], [0.48, 6.3, 52.62], [1.61, 6.3, 50.2], [3.19, 4.21, 50.01], [4.63, 4.2, 47.8], [0.26, 6.3, 47.87], [1.65, 6.29, 45.6], [3.2, 4.2, 45.6], [4.61, 4.2, 43.36], [0.23, 6.29, 43.36], [1.65, 6.29, 41.12], [3.2, 4.2, 41.12], [4.61, 4.2, 38.88], [0.23, 6.29, 38.88], [1.65, 6.29, 36.64], [3.2, 4.2, 36.64], [4.6, 4.2, 34.41], [0.24, 6.28, 34.39], [1.62, 6.32, 32.13], [3.2, 4.2, 32.14], [5.17, 4.19, 30.38], [0.43, 6.41, 29.76], [5.13, 0.02, 51.75], [0.48, 2.11, 52.62], [1.61, 2.12, 50.2], [3.19, 0.02, 50.01], [4.63, 0.01, 47.8], [0.26, 2.11, 47.87], [1.65, 2.1, 45.6], [3.2, 8.38, 45.6], [4.61, 8.39, 43.36], [0.23, 2.1, 43.36], [1.65, 2.1, 41.12], [3.2, 8.38, 41.12], [4.61, 8.39, 38.88], [0.23, 2.1, 38.88], [1.65, 2.1, 36.64], [3.2, 8.38, 36.64], [4.61, 0.01, 34.38], [0.24, 2.11, 34.39], [1.62, 2.08, 32.13], [3.21, 0.01, 32.13], [4.57, 0.01, 29.85], [0.43, 1.98, 29.76]], "largest_force_eV_per_A": 0.053}, "notes_on_the_results": {"warnings": ["Ba₂CaWO₆'s bare levels, and so the dipole, are those of its partly filled plane, and may be far from a real surface's. So may the line-up, where the crystals hardly bond."]}, "run_times": ["structure search with the learned potential PET-MAD and D3 (114 atoms): 354 s on 16 vCPUs (AMD EPYC).", "r²SCAN+rVV10 potentials and edges of a bulk crystal in our DFT code, 2 runs (2 to 10 atoms): 8 to 16 s each on 16 vCPUs (AMD EPYC, Intel Xeon).", "HSE06 band edges of a bulk crystal in our DFT code, 2 runs (2 to 10 atoms): 11 to 15 s each on 16 vCPUs (AMD EPYC).", "r²SCAN+rVV10 relaxation of a slab in our DFT code, 5 runs (44 to 114 atoms): 55 to 963 s each on 16 vCPUs (AMD EPYC, Intel Xeon).", "r²SCAN+rVV10 single point of a slab in our DFT code, 5 runs (44 to 114 atoms): 43 to 260 s each on 16 vCPUs (AMD EPYC, Intel Xeon)."]}